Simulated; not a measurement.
{"series": "added HX (6.0 per nm²), on bare amorphous InGaZnO₄", "what_changes": "the halogen X", "about": "These values are gathered from the members' own records, and the series may have further members that aren't given here. A pair of members is compared in the methods that have both. The methods disagree on it if two put it in opposite orders, each by more than any stated margin, and it's otherwise too close to tell if one is within that margin. Signs are counted likewise. A percentage is null where the mean size is within the margin. Agreement between methods doesn't show that they're right.", "quantities": [{"quantity": "the mean energy of HX(g) → HX(surface, split or whole), in eV", "methods_and_checks": ["r²SCAN+rVV10, on the lowest structures that a search on learned potentials and DFT's relaxations found. A mean or a change counts from the starting surface. RPBE, rev-vdW-DF2 and HSE06 are single points on the r²SCAN+rVV10 structures and lattice, and of those only rev-vdW-DF2 has dispersion. The cell keeps the untreated lattice, so a modified layer can be strained. Energies have no zero-point, thermal or spin–orbit terms, and none is a barrier. These values haven't been checked against measurements."], "members": [{"member": "F", "note": "Back bonds broken in the cell: 6. Added atoms that lie beneath a neighbour, other than H on N, O or a halogen: 2. Atoms other than H, N, O, S and halogens that lie over 1.2 Å from the starting places that they best match: 2 Zn (up to 2.0 Å). Still whole: 0 of the 7 HF. New bonds among the surface's own atoms: 3 Zn–O.", "r²SCAN+rVV10": -1.78, "RPBE": -1.06, "rev-vdW-DF2": -1.47, "HSE06": -1.47}, {"member": "Cl", "note": "Back bonds broken in the cell: 8. Added atoms that lie beneath a neighbour, other than H on N, O or a halogen: 0. Atoms other than H, N, O, S and halogens that lie over 1.2 Å from the starting places that they best match: 2 Zn (up to 1.7 Å). Still whole: 0 of the 7 HCl. New bonds among the surface's own atoms: 2 In–O, 1 Zn–O and 1 Ga–O. Formed, and still on the surface: 1 H₂O.", "r²SCAN+rVV10": -1.98, "RPBE": -1.28, "rev-vdW-DF2": -1.76, "HSE06": -1.7}, {"member": "Br", "note": "Back bonds broken in the cell: 8. Added atoms that lie beneath a neighbour, other than H on N, O or a halogen: 0. Atoms other than H, N, O, S and halogens that lie over 1.2 Å from the starting places that they best match: 2 Zn (up to 1.8 Å). Still whole: 0 of the 7 HBr. New bonds among the surface's own atoms: 2 In–O, 1 Zn–O and 1 Ga–O. Formed, and still on the surface: 1 H₂O.", "r²SCAN+rVV10": -2.11, "RPBE": -1.34, "rev-vdW-DF2": -1.87, "HSE06": -1.79}], "agreement": {"margin": 0.03, "all methods": {"on_each_member's_sign": {"agree": 3, "disagree": 0}, "on_each_pair's_order": {"agree": 3, "disagree": 0}}, "RPBE against r²SCAN+rVV10": {"on_each_member's_sign": {"agree": 3, "disagree": 0}, "on_each_pair's_order": {"agree": 3, "disagree": 0}, "mean_difference": 0.73, "mean_absolute_difference_as_percent_of_the_mean_size": 37.3, "mean_absolute_difference_in_changes_between_members_as_percent_of_their_mean_size": 21.2}, "rev-vdW-DF2 against r²SCAN+rVV10": {"on_each_member's_sign": {"agree": 3, "disagree": 0}, "on_each_pair's_order": {"agree": 3, "disagree": 0}, "mean_difference": 0.257, "mean_absolute_difference_as_percent_of_the_mean_size": 13.1, "mean_absolute_difference_in_changes_between_members_as_percent_of_their_mean_size": 27.3}, "HSE06 against r²SCAN+rVV10": {"on_each_member's_sign": {"agree": 3, "disagree": 0}, "on_each_pair's_order": {"agree": 3, "disagree": 0}, "mean_difference": 0.303, "mean_absolute_difference_as_percent_of_the_mean_size": 15.5, "mean_absolute_difference_in_changes_between_members_as_percent_of_their_mean_size": 12.1}}}, {"quantity": "the rise of the vacuum level over the slab's inside, in eV", "methods_and_checks": ["r²SCAN+rVV10, on the lowest structures that a search on learned potentials and DFT's relaxations found. A mean or a change counts from the starting surface. RPBE, rev-vdW-DF2 and HSE06 are single points on the r²SCAN+rVV10 structures and lattice, and of those only rev-vdW-DF2 has dispersion. The cell keeps the untreated lattice, so a modified layer can be strained. Energies have no zero-point, thermal or spin–orbit terms, and none is a barrier. These values haven't been checked against measurements. A rebuilt layer's shift of levels depends on the structure that its search ended in, which all the methods share. In 76 such layers a second search moved it by a mean 22% (0.24 eV) in r²SCAN+rVV10, and by up to 2 eV, with a change of sign. It moved 78 plain overlayers' shifts by a mean 4%, and seven of those by 0.05 to 0.5 eV."], "members": [{"member": "F", "r²SCAN+rVV10": -0.83, "RPBE": -0.77, "rev-vdW-DF2": -0.8, "HSE06": -0.83}, {"member": "Cl", "r²SCAN+rVV10": 0.38, "RPBE": 0.46, "rev-vdW-DF2": 0.34, "HSE06": 0.42}, {"member": "Br", "r²SCAN+rVV10": 0.22, "RPBE": 0.27, "rev-vdW-DF2": 0.15, "HSE06": 0.25}], "agreement": {"margin": 0.03, "all methods": {"on_each_member's_sign": {"agree": 3, "disagree": 0}, "on_each_pair's_order": {"agree": 3, "disagree": 0}}, "RPBE against r²SCAN+rVV10": {"on_each_member's_sign": {"agree": 3, "disagree": 0}, "on_each_pair's_order": {"agree": 3, "disagree": 0}, "mean_difference": 0.0633, "mean_absolute_difference_as_percent_of_the_mean_size": 13.3, "mean_absolute_difference_in_changes_between_members_as_percent_of_their_mean_size": 2.5}, "rev-vdW-DF2 against r²SCAN+rVV10": {"on_each_member's_sign": {"agree": 3, "disagree": 0}, "on_each_pair's_order": {"agree": 3, "disagree": 0}, "mean_difference": -0.0267, "mean_absolute_difference_as_percent_of_the_mean_size": 9.8, "mean_absolute_difference_in_changes_between_members_as_percent_of_their_mean_size": 8.3}, "HSE06 against r²SCAN+rVV10": {"on_each_member's_sign": {"agree": 3, "disagree": 0}, "on_each_pair's_order": {"agree": 3, "disagree": 0}, "mean_difference": 0.0233, "mean_absolute_difference_as_percent_of_the_mean_size": 4.9, "mean_absolute_difference_in_changes_between_members_as_percent_of_their_mean_size": 3.3}}}, {"quantity": "the energy to take off InX₃(g), in eV", "methods_and_checks": ["r²SCAN+rVV10. Each value is one local removal from the lowest structure that a search found, with ligands from within 5 Å. What stays behind was only relaxed, so a value is an upper bound, and can jump by several eV between members with the atom that was within reach and how well its hole heals. All the methods share those structures, so their agreement doesn't make such a jump a trend in etching. None has been checked against a measurement. RPBE, rev-vdW-DF2 and HSE06 are single points on the r²SCAN+rVV10 structures and lattice, and of those only rev-vdW-DF2 has dispersion. The cell keeps the untreated lattice, so a modified layer can be strained. Energies have no zero-point, thermal or spin–orbit terms, and none is a barrier."], "members": [{"member": "F", "note": "Bonds cut: 3 In–O, 1 In–F and 2 Zn–F. It had 3 of its 3 ligands already.", "r²SCAN+rVV10": 4.99, "RPBE": 2.52, "rev-vdW-DF2": 3.96, "HSE06": 3.83}, {"member": "Cl", "note": "Bonds cut: 4 In–O, 1 Ga–Cl and 1 Zn–Cl. It had 1 of its 3 ligands, and took 2 from other atoms. With the rest in its lowest known form it would be 4.17 eV in r²SCAN+rVV10.", "r²SCAN+rVV10": 4.71, "RPBE": 2.26, "rev-vdW-DF2": 3.95, "HSE06": 3.51}, {"member": "Br", "note": "Bonds cut: 4 In–O and 3 Zn–Br. It had 1 of its 3 ligands, and took 2 from other atoms. With the rest in its lowest known form it would be 3.79 eV in r²SCAN+rVV10.", "r²SCAN+rVV10": 4.85, "RPBE": 1.91, "rev-vdW-DF2": 3.98, "HSE06": 3.43}], "agreement": {"margin": 0.03, "all methods": {"on_each_member's_sign": {"agree": 3, "disagree": 0}, "on_each_pair's_order": {"agree": 0, "disagree": 1, "too_close_to_tell": 2}}, "RPBE against r²SCAN+rVV10": {"on_each_member's_sign": {"agree": 3, "disagree": 0}, "on_each_pair's_order": {"agree": 2, "disagree": 1}, "mean_difference": -2.62, "mean_absolute_difference_as_percent_of_the_mean_size": 54.0, "mean_absolute_difference_in_changes_between_members_as_percent_of_their_mean_size": 175.0}, "rev-vdW-DF2 against r²SCAN+rVV10": {"on_each_member's_sign": {"agree": 3, "disagree": 0}, "on_each_pair's_order": {"agree": 0, "disagree": 0, "too_close_to_tell": 3}, "mean_difference": -0.887, "mean_absolute_difference_as_percent_of_the_mean_size": 18.3, "mean_absolute_difference_in_changes_between_members_as_percent_of_their_mean_size": 96.4}, "HSE06 against r²SCAN+rVV10": {"on_each_member's_sign": {"agree": 3, "disagree": 0}, "on_each_pair's_order": {"agree": 2, "disagree": 1}, "mean_difference": -1.26, "mean_absolute_difference_as_percent_of_the_mean_size": 26.0, "mean_absolute_difference_in_changes_between_members_as_percent_of_their_mean_size": 92.9}}}, {"quantity": "the energy to take off GaX₃(g), in eV", "methods_and_checks": ["r²SCAN+rVV10. Each value is one local removal from the lowest structure that a search found, with ligands from within 5 Å. What stays behind was only relaxed, so a value is an upper bound, and can jump by several eV between members with the atom that was within reach and how well its hole heals. All the methods share those structures, so their agreement doesn't make such a jump a trend in etching. None has been checked against a measurement. RPBE, rev-vdW-DF2 and HSE06 are single points on the r²SCAN+rVV10 structures and lattice, and of those only rev-vdW-DF2 has dispersion. The cell keeps the untreated lattice, so a modified layer can be strained. Energies have no zero-point, thermal or spin–orbit terms, and none is a barrier."], "members": [{"member": "F", "note": "Bonds cut: 2 In–F, 1 Zn–F, 4 Ga–O and 2 Ga–F. It had 1 of its 3 ligands, and took 2 from other atoms.", "r²SCAN+rVV10": 4.76, "RPBE": 2.61, "rev-vdW-DF2": 3.84, "HSE06": 3.95}, {"member": "Cl", "note": "Bonds cut: 2 Ga–O and 2 Zn–Cl. It had 2 of its 3 ligands, and took 1 from other atoms.", "r²SCAN+rVV10": 3.7, "RPBE": 1.28, "rev-vdW-DF2": 3.11, "HSE06": 2.45}, {"member": "Br", "note": "Bonds cut: 2 Ga–O and 1 Zn–Br. It had 2 of its 3 ligands, and took 1 from other atoms.", "r²SCAN+rVV10": 2.93, "RPBE": 0.87, "rev-vdW-DF2": 2.42, "HSE06": 1.89}], "agreement": {"margin": 0.03, "all methods": {"on_each_member's_sign": {"agree": 3, "disagree": 0}, "on_each_pair's_order": {"agree": 3, "disagree": 0}}, "RPBE against r²SCAN+rVV10": {"on_each_member's_sign": {"agree": 3, "disagree": 0}, "on_each_pair's_order": {"agree": 3, "disagree": 0}, "mean_difference": -2.21, "mean_absolute_difference_as_percent_of_the_mean_size": 58.2, "mean_absolute_difference_in_changes_between_members_as_percent_of_their_mean_size": 19.7}, "rev-vdW-DF2 against r²SCAN+rVV10": {"on_each_member's_sign": {"agree": 3, "disagree": 0}, "on_each_pair's_order": {"agree": 3, "disagree": 0}, "mean_difference": -0.673, "mean_absolute_difference_as_percent_of_the_mean_size": 17.7, "mean_absolute_difference_in_changes_between_members_as_percent_of_their_mean_size": 22.4}, "HSE06 against r²SCAN+rVV10": {"on_each_member's_sign": {"agree": 3, "disagree": 0}, "on_each_pair's_order": {"agree": 3, "disagree": 0}, "mean_difference": -1.03, "mean_absolute_difference_as_percent_of_the_mean_size": 27.2, "mean_absolute_difference_in_changes_between_members_as_percent_of_their_mean_size": 24.0}}}, {"quantity": "the energy to take off ZnX₂(g), in eV", "methods_and_checks": ["r²SCAN+rVV10. Each value is one local removal from the lowest structure that a search found, with ligands from within 5 Å. What stays behind was only relaxed, so a value is an upper bound, and can jump by several eV between members with the atom that was within reach and how well its hole heals. All the methods share those structures, so their agreement doesn't make such a jump a trend in etching. None has been checked against a measurement. RPBE, rev-vdW-DF2 and HSE06 are single points on the r²SCAN+rVV10 structures and lattice, and of those only rev-vdW-DF2 has dispersion. The cell keeps the untreated lattice, so a modified layer can be strained. Energies have no zero-point, thermal or spin–orbit terms, and none is a barrier."], "members": [{"member": "F", "note": "Bonds cut: 3 In–F, 2 Zn–F and 4 Zn–O. It had none of its 2 ligands, and took 2 from other atoms.", "r²SCAN+rVV10": 4.33, "RPBE": 2.78, "rev-vdW-DF2": 3.55, "HSE06": 3.81}, {"member": "Cl", "note": "Bonds cut: 3 Zn–O, 1 Zn–Cl and 1 Ga–Cl. It had 1 of its 2 ligands, and took 1 from other atoms. With the rest in its lowest known form it would be 2.48 eV in r²SCAN+rVV10.", "r²SCAN+rVV10": 2.63, "RPBE": 0.62, "rev-vdW-DF2": 2.08, "HSE06": 1.58}, {"member": "Br", "note": "Bonds cut: 3 Zn–O, 1 Zn–Br and 1 Ga–Br. It had 1 of its 2 ligands, and took 1 from other atoms. With the rest in its lowest known form it would be 2.30 eV in r²SCAN+rVV10.", "r²SCAN+rVV10": 2.43, "RPBE": 0.23, "rev-vdW-DF2": 1.88, "HSE06": 1.25}], "agreement": {"margin": 0.03, "all methods": {"on_each_member's_sign": {"agree": 3, "disagree": 0}, "on_each_pair's_order": {"agree": 3, "disagree": 0}}, "RPBE against r²SCAN+rVV10": {"on_each_member's_sign": {"agree": 3, "disagree": 0}, "on_each_pair's_order": {"agree": 3, "disagree": 0}, "mean_difference": -1.92, "mean_absolute_difference_as_percent_of_the_mean_size": 61.3, "mean_absolute_difference_in_changes_between_members_as_percent_of_their_mean_size": 34.2}, "rev-vdW-DF2 against r²SCAN+rVV10": {"on_each_member's_sign": {"agree": 3, "disagree": 0}, "on_each_pair's_order": {"agree": 3, "disagree": 0}, "mean_difference": -0.627, "mean_absolute_difference_as_percent_of_the_mean_size": 20.0, "mean_absolute_difference_in_changes_between_members_as_percent_of_their_mean_size": 12.1}, "HSE06 against r²SCAN+rVV10": {"on_each_member's_sign": {"agree": 3, "disagree": 0}, "on_each_pair's_order": {"agree": 3, "disagree": 0}, "mean_difference": -0.917, "mean_absolute_difference_as_percent_of_the_mean_size": 29.3, "mean_absolute_difference_in_changes_between_members_as_percent_of_their_mean_size": 34.7}}}, {"quantity": "the energy to take off H₂O(g), in eV", "methods_and_checks": ["r²SCAN+rVV10. Each value is one local removal from the lowest structure that a search found, with ligands from within 5 Å. What stays behind was only relaxed, so a value is an upper bound, and can jump by several eV between members with the atom that was within reach and how well its hole heals. All the methods share those structures, so their agreement doesn't make such a jump a trend in etching. None has been checked against a measurement. RPBE, rev-vdW-DF2 and HSE06 are single points on the r²SCAN+rVV10 structures and lattice, and of those only rev-vdW-DF2 has dispersion. The cell keeps the untreated lattice, so a modified layer can be strained. Energies have no zero-point, thermal or spin–orbit terms, and none is a barrier."], "members": [{"member": "F", "note": "Bonds cut: 1 In–O, 1 Ga–O and 1 O–H. It had 1 of its 2 ligands, and took 1 from other atoms.", "r²SCAN+rVV10": 1.56, "RPBE": 0.94, "rev-vdW-DF2": 1.3, "HSE06": 1.39}, {"member": "Cl", "note": "Bonds cut: none. It had 2 of its 2 ligands already.", "r²SCAN+rVV10": 0.82, "RPBE": 0.42, "rev-vdW-DF2": 0.76, "HSE06": 0.64}, {"member": "Br", "note": "Bonds cut: none. It had 2 of its 2 ligands already.", "r²SCAN+rVV10": 0.72, "RPBE": 0.27, "rev-vdW-DF2": 0.65, "HSE06": 0.52}], "agreement": {"margin": 0.03, "all methods": {"on_each_member's_sign": {"agree": 3, "disagree": 0}, "on_each_pair's_order": {"agree": 3, "disagree": 0}}, "RPBE against r²SCAN+rVV10": {"on_each_member's_sign": {"agree": 3, "disagree": 0}, "on_each_pair's_order": {"agree": 3, "disagree": 0}, "mean_difference": -0.49, "mean_absolute_difference_as_percent_of_the_mean_size": 47.4, "mean_absolute_difference_in_changes_between_members_as_percent_of_their_mean_size": 26.2}, "rev-vdW-DF2 against r²SCAN+rVV10": {"on_each_member's_sign": {"agree": 3, "disagree": 0}, "on_each_pair's_order": {"agree": 3, "disagree": 0}, "mean_difference": -0.13, "mean_absolute_difference_as_percent_of_the_mean_size": 12.6, "mean_absolute_difference_in_changes_between_members_as_percent_of_their_mean_size": 23.8}, "HSE06 against r²SCAN+rVV10": {"on_each_member's_sign": {"agree": 3, "disagree": 0}, "on_each_pair's_order": {"agree": 3, "disagree": 0}, "mean_difference": -0.183, "mean_absolute_difference_as_percent_of_the_mean_size": 17.7, "mean_absolute_difference_in_changes_between_members_as_percent_of_their_mean_size": 3.6}}}]}